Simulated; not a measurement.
{"property": "migration barrier, by several methods", "host": "GaP", "host_structure": "zinc-blende", "defect": "interstitial Ge", "charge": 0, "unpaired_electrons": 0, "definition": "The highest point of the lowest path that was found on which the guest can travel without end in at least one direction, counted from the defect's lowest form (a form is a relaxed local minimum), at a fixed charge and spin. As for diffusion in equilibrium, the path needn't pass through that form, though a guest that starts there has to get out of it first. The guest may take a host atom's site while that atom stays beside it (within 3.3 Å for the lowest form, unless the path has a lower one, and about 4.7 Å on the way, or 0.3 Å more in the larger cell). It leaves out the energy to form the defect, and any trapping at others. That path is r²SCAN's, for travel in all three dimensions. A rough first look in r²SCAN tried the charges +4, +2 and 0. This one was taken as the lowest of those over part of the gap. It needn't be the stable one at a given Fermi level.", "in_every_method": "The structures are r²SCAN's, in fixed supercells on the host's r²SCAN lattice, and the other methods' values are at those. A method shares the doubts of those that it builds on. There is no zero-point, thermal or spin–orbit term, and the two functionals have no added dispersion term. The values are for supercells with no spin polarisation, and a state with opposite moments on two parts of the defect can be lower.", "check_against_measurements": "The measured barriers were of guests and vacancies, mostly in silicon, all under 2.1 eV, and none of a halogen. RPA+ and CCSD(T) came no nearer than r²SCAN. The search can miss a lower form or path, which no later method would mend, and a measured barrier can include trapping or be along a harder direction.", "methods": [{"method": "r²SCAN", "program": "dft", "how": "Plane-wave PAW DFT, on the host's r²SCAN lattice, with the supercell fixed and all atoms free. Forms were relaxed from many starts and joined by climbing-image elastic bands, in r²SCAN at 420 eV, in 64 sites with 2×2×2 k-points. The search then went on from its low forms and hops in 216 sites with one mean-value k-point. In all it took 151 relaxations and 132 bands in r²SCAN. r²SCAN's barrier is from single points on the deciding structures, at 520 eV with 2×2×2 k-points. Those runs were made earlier, and aren't among the times below.", "known_error": "It missed 20 measured barriers in covalent semiconductors by 0.11 eV on average (at worst 0.75 too low).", "barrier_eV": 0.9}, {"method": "HSE06", "program": "dft", "how": "r²SCAN's value, plus the change from r²SCAN to HSE06 in self-consistent single points, in 64 sites at 520 eV with 2×2×2 k-points.", "known_error": "It missed 20 measured barriers in covalent semiconductors by 0.14 eV on average (at worst 0.76 too low).", "barrier_eV": 0.96}, {"method": "RPA+ on r²SCAN's orbitals", "program": "dft", "how": "r²SCAN's value, plus the change from r²SCAN to exact exchange with random-phase correlation and a local short-range correction, evaluated once on r²SCAN's orbitals. That is for the whole cell of 64 sites at 500 eV, without the cores' correlation, at the one k-point (½, ½, 0).", "known_error": "It missed 19 measured barriers in covalent semiconductors by 0.11 eV on average (at worst 0.78 too low). Another k-point moved its change by up to 0.24 eV in a test with a small gap, and by 0.03 or less in four others.", "barrier_eV": 0.9, "each_run_with_its_scf": ["15.4 minutes on 32 vCPUs, with 18 GiB", "35.7 minutes on 32 vCPUs, with 18 GiB"]}, {"method": "RPA+ on HSE06's orbitals", "program": "dft", "how": "HSE06's value, plus the change from HSE06 to exact exchange with random-phase correlation and a local short-range correction, evaluated once on HSE06's orbitals. That is for the whole cell of 64 sites at 500 eV, without the cores' correlation, at the one k-point (½, ½, 0).", "known_error": "It missed 20 measured barriers in covalent semiconductors by 0.11 eV on average (at worst 0.77 too low). Other k-points moved its change by up to 0.05 eV in five hops in Si and Ge.", "barrier_eV": 0.92, "each_run_with_its_scf": ["16.2 minutes on 32 vCPUs, with 24 GiB", "17.7 minutes on 32 vCPUs, with 24 GiB"]}, {"method": "CCSD(T) embedded in RPA+", "program": "dft", "how": "The value in RPA+ on HSE06's orbitals, plus the change when coupled cluster with singles, doubles and perturbative triples replaces it for 80 electrons on and around 1 Ge, 4 Ga and 3 P, in the same cell and at the same k-point. It keeps about 8 to 11 virtual natural orbitals for each occupied one, with an MP2 correction for more. The rest of the crystal stays in RPA+.", "known_error": "It missed 20 measured barriers in covalent semiconductors by 0.11 eV on average (at worst 0.73 too low). A larger region or more virtual orbitals moved it by up to 0.03 eV in five simple closed-shell hops.", "doubts": ["Some of these results are doubtful; see the notes after them."], "barrier_eV": 0.9, "each_run_with_its_scf_and_rpa": ["41.7 minutes on 60 vCPUs, with 50 GiB", "56.5 minutes on 60 vCPUs, with 52 GiB"], "notes_on_the_results": {"doubts": ["The region's orbitals weren't clearly set apart from the rest in both structures, so the two regions may not be alike."]}}], "warnings_in_those_runs": {"correlation_precision": "With these settings, the correlated method runs partly below double precision."}, "structures": {"about": "r²SCAN's places in the smaller cell, in Å, of the atoms near the change, at the minimum and then at the saddle, where like atoms are paired by nearness. The saddle needn't lie beside the minimum, so the arrows needn't show a single hop, and an atom's periodic image may be nearer to the guest than the place that is shown. A star marks CCSD(T)'s region.", "unit_cell_ang": [[5.451, 0.0, 0.0], [0.0, 5.451, 0.0], [0.0, 0.0, 5.451]], "supercell_ang": [[0.0, 0.0, 10.902], [10.902, 0.0, 0.0], [0.0, 10.902, 0.0]], "atoms": ["Ge* 0.00 0.00 0.00 → -0.24 -0.11 0.23", "Ga* 1.17 -2.33 -1.31 → 1.05 -1.99 -0.56", "P* 0.90 -0.32 -2.15 → 1.00 -0.73 -2.37", "P* 2.78 -3.05 0.08 → 2.86 -3.08 0.15", "P* -0.23 -3.27 -2.82 → -0.04 -2.90 -2.79", "Ga* -1.32 -1.63 1.26 → -1.55 -1.59 1.50", "Ga* 1.43 1.25 1.40 → 1.38 1.20 1.38", "Ga* -1.47 1.30 -1.38 → -1.37 1.19 -1.44", "Ga 1.32 -4.34 1.41 → 1.35 -4.34 1.44"]}, "run_times": ["r²SCAN single point, in the DFT code, 2 runs (65 atoms): 13 to 17 s each on 16 vCPUs (AMD EPYC).", "HSE06 single point, in the DFT code, 2 runs (65 atoms): 91 to 107 s each on 16 vCPUs (AMD EPYC).", "RPA+ single point on r²SCAN's orbitals, in the DFT code, 2 runs (65 atoms): 928 to 2,141 s each on 32 vCPUs (AMD EPYC, Intel Xeon).", "RPA+ single point on HSE06's orbitals, in the DFT code, 2 runs (65 atoms): 973 to 1,066 s each on 32 vCPUs (AMD EPYC).", "CCSD(T) within RPA+ single point on HSE06's orbitals, in the DFT code, with no result, 2 runs (65 atoms): 1,757 to 1,884 s each on 32 vCPUs (AMD EPYC).", "CCSD(T) within RPA+ single point on HSE06's orbitals, in the DFT code, 2 runs (65 atoms): 2,505 to 3,388 s each on 60 vCPUs (AMD EPYC)."]}